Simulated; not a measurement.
{"formula": "ZnB9N", "space_group": "R-3m", "property": "surface energy and band edges", "of": {"face": "(0 1 -1 2)", "termination": "Zn (out of ZnN), with N (out of ZnN) at 0.88 Å and B at 1.12 Å beneath it as cut"}, "method": {"name": "r²SCAN on a slab", "program": "dft"}, "notes": ["The cut isn't flat, but goes round some atoms.", "The cut breaks 10.0 Zn–B (2.48 Å), 5.0 B–B (1.69 Å) and 5.0 B–N (1.53 Å) bonds per nm², for the two new faces together.", "The slab is bare and stoichiometric. A learned potential (PET-OMat) chose its cut and starting positions, from which r²SCAN relaxed it, with its middle held."], "caution": "Some of these results are doubtful; see the notes after them.", "values": {"surface_energy_J_per_m2": null, "ionisation_energy_eV": null, "electron_affinity_eV": null}, "structure": {"cell": {"a": 5.459, "c": 19.951}, "sites": [["Zn", "6c", 0, 0, 0.1938], ["B", "18h", 0.1077, 0.8923, 0.536], ["B", "18h", 0.1085, 0.8915, 0.067], ["B", "18h", 0.1564, 0.8436, 0.6834], ["N", "6c", 0, 0, 0.2972]], "relaxed_in": "r²SCAN", "starting_structure": "a guess, made by putting other elements into another crystal's structure, and relaxing or resizing it with learned potentials", "slab": {"atoms": 110, "thickness_A": 21.4, "surface_cell": {"a": 5.46, "b": 7.36, "gamma": 90.0}}}, "ground_state": {"method": "r²SCAN", "program": "dft", "energy_above_hull_meV_per_atom": 1, "magnetic_order": "none"}, "notes_on_the_results": {"notes": ["More than 3.5 Å below the face, neighbouring atoms move 0.5 Å against each other as the slab relaxes, so it may no longer be a piece of this crystal. So its figures are unreliable, and none is given as a value.", "The remaining notes are on the crystal's structure and ground state.", "At its size, the gap in r²SCAN is typically 20 to 40% too narrow, by our tests, and can be under half the real one."], "on_the_method": {"known_error": "None applies, since it gives no value."}}, "run_times": {"this_property": ["The learned potential PET-OMat, first guess at the structure, which DFT may not use (22 atoms): 9 s on 4 vCPUs (AMD EPYC).", "The learned potential PET-OMat, screening and relaxations of candidate slabs, 4 runs: from 1.9 min (at most 128 atoms, 1 face) to 14 min (at most 128 atoms, 11 faces) on 16 vCPUs (AMD EPYC), summing to 27 min.", "r²SCAN relaxation in a fixed cell, 9 runs (cell with vacuum): from 19 s (66 atoms, 9 k-points, 7 steps) to 4.2 min (110 atoms, 49 k-points, 8 steps) on 16 vCPUs, summing to 10 min.", "r²SCAN single point, 11 runs: from 13 s (44 atoms, 16 k-points, cell with vacuum) to 2.7 min (66 atoms, 100 k-points, cell with vacuum) on 16 vCPUs, summing to 11 min.", "r²SCAN single point (22 atoms, 192 k-points): 51 s on 4 vCPUs (Intel Xeon).", "HSE06 single point with band energies (22 atoms, 108 k-points, bands at 2 k-points): 20 s on 16 vCPUs (AMD EPYC).", "r²SCAN single point with band energies, 2 runs (22 atoms, bands at 1 k-point): 9 s (50 k-points) and 13 s (108 k-points) on 4 vCPUs (Intel Xeon).", "HSE06 single point, 2 runs (16 k-points, cell with vacuum): 2.0 min (44 atoms) and 2.5 min (66 atoms) on 16 vCPUs (Intel Xeon).", "Together these used 14 vCPU-hours.", "These runs were for 3 cuts of its faces together."]}}